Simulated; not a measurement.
{"subject": "Segregation of Te to the Σ9 (221)[1-10] symmetric tilt boundary of Cu (fcc)", "series": ["Guests at the Σ9 (221)[1-10] symmetric tilt boundary of Cu (fcc), in which the guest changes", "Te at the grain boundaries of Cu (fcc), in which the boundary changes", "Te at the Σ9 (221)[1-10] symmetric tilt boundary of fcc metals, in which the host changes"], "method": "Plane-wave PAW r²SCAN, at a cutoff of 450 eV, with no spin–orbit coupling, zero-point energy or entropy. The periodic cell has 160 sites and one guest for every 0.77 nm² of the boundary, 9.1 Å from its images. Its size is fixed, and its second boundary, whose atoms are held, is 12.2 Å away. The learned potential PET-MAD proposed forms at the boundary from 21 starts. r²SCAN relaxed 6 of those forms, mostly the likeliest to be lowest. The perfect crystal, in a cell of 108 sites, was searched likewise. The starts had the guest both on sites and in holes, and an atom that it replaces goes to the perfect crystal. A guest beside a vacancy wasn't tried, and a large one may lie lower there. Relaxations ran to 0.015 eV/Å, looser than the program's default, on 5 k-points with a Gaussian smearing of 0.25 eV. Each energy is a single point on 31 k-points, at a smearing of 0.15 eV, with a search for lower electronic states, extrapolated to no smearing. In those the program solves a few k-points and interpolates to the rest, which isn't its default, and the search's trials take a coarser mesh. The other cells' meshes are about as dense. The other methods are such single points on r²SCAN's lowest structures, scaled to their own volume of Cu: PBEsol (360 eV, lengths × 0.9964) and RPBE (360 eV, lengths × 1.0269). Neighbours are an element's atoms up to 1.25 times as far as its nearest. A segregation energy is a form's energy less that of the guest's lowest form in the perfect crystal, so a negative one means that the boundary binds it. Whether the guest would dissolve or precipitate isn't tested.", "known_errors": "In our tests on 14 cases in metals, twice the area moved the lowest segregation energy by 0.04 eV on average (6% of the mean size, and at most 0.20 eV), and the change in the work of separation by 0.05 eV on average (5% of the mean size, and at most 0.39 eV). Harder searches on other potentials found a form over 0.05 eV lower, in the bulk or at the boundary, in none of 40 random cases, and on the faces in 1 of 40.", "lab_check": "This sort missed its lab check, of segregation energies in metals. Differences between guests' enthalpies in one metal were off by 0.43 eV, or 139% of their measured size. The median of three of our higher-energy boundaries stood for a polycrystal. Ours is the lowest site's energy at 0 K, while a measurement is made hot, and averages over many sites.", "clean_boundary": {"method": "r²SCAN", "crystal": "fcc", "sigma": 9, "disorientation_deg": 38.94, "energy_J_m2": 0.876, "excess_volume_A": 0.25, "work_of_separation_J_m2": 2.66, "roomiest_hole_radius_A": 1.96, "roomiest_hole_radius_in_the_bulk_A": 1.79, "repeat_in_coincidence_cells": 1, "found_by": "A search of 1,177 trials on interatomic potentials, ranked by the learned PET-MAD, varied the grains' slide, the boundary's number of atoms and its repeat, at the crystal's composition. r²SCAN relaxed the lowest candidates, and this is the lowest of those that ended soundly, or the simplest that ties with it."}, "in_the_perfect_crystal": [{"form": "in place of Cu", "r²SCAN": {"site_without_the_guest": {"neighbours": "12 Cu at a mean 2.53 Å", "Voronoi_volume_A3": 11.4}, "guest_to_neighbours_A": {"Cu": [2.64, 2.64, 2.64, 2.64, 2.64, 2.64, 2.64, 2.64, 2.64, 2.64, 2.64, 2.64]}, "guest_Voronoi_volume_A3": 13.0, "largest_move_of_the_host_A": 0.11, "guest_Bader_charge_e": -0.15}}], "at_the_boundary": [{"form": "in place of Cu, 0.5 Å from the plane", "such_places_per_nm2": 10.43, "r²SCAN": {"site_without_the_guest": {"neighbours": "10 Cu at a mean 2.47 Å", "Voronoi_volume_A3": 11.7}, "guest_to_neighbours_A": {"Cu": [2.51, 2.6, 2.6, 2.6, 2.6, 2.61, 2.61, 2.63, 2.64, 2.65]}, "guest_Voronoi_volume_A3": 13.9, "largest_move_of_the_host_A": 0.21, "guest_Bader_charge_e": -0.18, "segregation_energy_eV": -0.57}}, {"form": "in place of Cu, 1.6 Å from the plane", "such_places_per_nm2": 10.43, "r²SCAN": {"site_without_the_guest": {"neighbours": "12 Cu at a mean 2.58 Å", "Voronoi_volume_A3": 12.1}, "guest_to_neighbours_A": {"Cu": [2.57, 2.57, 2.59, 2.59, 2.63, 2.63, 2.73, 2.73, 2.75, 2.75, 2.77, 2.99]}, "guest_Voronoi_volume_A3": 14.0, "largest_move_of_the_host_A": 0.18, "guest_Bader_charge_e": -0.16, "segregation_energy_eV": -0.49}}, {"form": "in place of Cu, 1.1 Å from the plane (the roomiest site)", "such_places_per_nm2": 10.43, "r²SCAN": {"site_without_the_guest": {"neighbours": "10 Cu at a mean 2.50 Å", "Voronoi_volume_A3": 12.4}, "guest_to_neighbours_A": {"Cu": [2.47, 2.58, 2.58, 2.64, 2.64, 2.69, 2.69, 2.72, 2.73, 2.73, 2.98]}, "guest_Voronoi_volume_A3": 14.3, "largest_move_of_the_host_A": 0.2, "guest_Bader_charge_e": -0.11, "segregation_energy_eV": -0.48}}, {"form": "in place of Cu, 2.2 Å from the plane", "such_places_per_nm2": 10.43, "r²SCAN": {"site_without_the_guest": {"neighbours": "11 Cu at a mean 2.52 Å", "Voronoi_volume_A3": 12.0}, "guest_to_neighbours_A": {"Cu": [2.56, 2.56, 2.58, 2.59, 2.62, 2.62, 2.66, 2.67, 2.69, 2.69, 2.73]}, "guest_Voronoi_volume_A3": 13.7, "largest_move_of_the_host_A": 0.18, "guest_Bader_charge_e": -0.15, "segregation_energy_eV": -0.37}}, {"form": "in place of Cu, 3.4 Å from the plane", "such_places_per_nm2": 10.43, "r²SCAN": {"site_without_the_guest": {"neighbours": "12 Cu at a mean 2.54 Å", "Voronoi_volume_A3": 11.5}, "guest_to_neighbours_A": {"Cu": [2.62, 2.62, 2.62, 2.62, 2.63, 2.63, 2.68, 2.69, 2.71, 2.71, 2.72, 2.73]}, "guest_Voronoi_volume_A3": 13.4, "largest_move_of_the_host_A": 0.33, "guest_Bader_charge_e": -0.14, "segregation_energy_eV": -0.02}}, {"form": "in place of Cu, 2.9 Å from the plane (the tightest site)", "such_places_per_nm2": 10.43, "r²SCAN": {"site_without_the_guest": {"neighbours": "12 Cu at a mean 2.52 Å", "Voronoi_volume_A3": 11.3}, "guest_to_neighbours_A": {"Cu": [2.51, 2.6, 2.6, 2.62, 2.62, 2.68, 2.68, 2.68, 2.7, 2.71, 2.75, 2.76]}, "guest_Voronoi_volume_A3": 13.3, "largest_move_of_the_host_A": 0.45, "guest_Bader_charge_e": -0.14, "segregation_energy_eV": 0.14}}], "lowest_form": {"segregation_energy_eV": {"r²SCAN": -0.57, "PBEsol": -0.49, "RPBE": -0.44}, "agreement": "The methods agree on the sign. In r²SCAN, PBEsol and RPBE the boundary binds the guest. They span 0.13 eV, or 23% of the largest."}, "cohesion": {"method": "The cell is parted at the weakest cut that was found for the clean boundary (others may be as weak) by 13 Å of vacuum, with a dipole correction, and relaxed. The change in the work of separation is the guest's energy on the faces less that in its lowest form at the boundary (Rice and Wang's measure), so a positive one strengthens it and a negative one embrittles it. This is ideal brittle parting, with no plasticity, and it matters only as far as the guest gathers there. r²SCAN relaxed 3 of the potential's forms on the faces.", "lab_check": "This sort passed its lab check, of the sign of a guest's effect on cohesion in metals. Most of those measurements are loose, and the size of the change is unchecked.", "with_the_guest_in_its_lowest_form_on_or_just_under_either_face": {"form": "added, 0.9 Å beyond the outermost plane of a face", "r²SCAN": {"guest_to_neighbours_A": {"Cu": [2.6, 2.61, 2.66, 2.67, 2.76]}, "largest_move_of_the_host_A": 0.09, "guest_Bader_charge_e": -0.3, "change_in_work_function_eV": 0.05, "segregation_energy_eV": -3.22}, "change_in_work_of_separation_eV_per_guest": {"r²SCAN": -2.65, "PBEsol": -2.4, "RPBE": -2.17}, "at_this_coverage": {"r²SCAN": {"J_m2": -0.55, "percent_of_the_clean_work": -20.8}}, "agreement": "The methods agree on the sign. In r²SCAN, PBEsol and RPBE it lowers the work of separation of the boundary. They span 0.48 eV, or 18% of the largest."}, "with_the_guest_left_where_that_cut_finds_it": {"form": "in place of Cu, 0.6 Å beyond the outermost plane of a face", "r²SCAN": {"site_without_the_guest": {"neighbours": "7 Cu at a mean 2.48 Å"}, "guest_off_that_site_A": 0.58, "guest_to_neighbours_A": {"Cu": [2.65, 2.65, 2.7, 2.7, 2.82, 2.82, 2.95]}, "largest_move_of_the_host_A": 0.08, "guest_Bader_charge_e": -0.31, "change_in_work_function_eV": -0.04, "segregation_energy_eV": -3.14}, "change_in_work_of_separation_eV_per_guest": {"r²SCAN": -2.57, "PBEsol": -2.36, "RPBE": -2.09}, "at_this_coverage": {"r²SCAN": {"J_m2": -0.54, "percent_of_the_clean_work": -20.2}}, "agreement": "The methods agree on the sign. In r²SCAN, PBEsol and RPBE it lowers the work of this parting, which isn't the easiest. They span 0.48 eV, or 19% of the largest."}}, "structure": {"about": "The lowest form at the boundary, relaxed in r²SCAN, in Å, from the guest outwards. The boundary is normal to z.", "cell": [[5.057, 7.585, 0.0], [-5.057, 7.585, 0.0], [0.0, 0.0, 24.346]], "atoms": "Te 0.00 0.00 0.00; Cu -0.01 1.81 1.73; Cu -1.31 -2.15 -0.65; Cu 1.30 1.29 -1.84; Cu -1.31 1.29 -1.84; Cu 1.32 -2.15 -0.65; Cu 1.31 -0.40 2.22; Cu -1.33 -0.40 2.21; Cu -2.63 -0.03 -0.04; Cu 2.63 -0.04 -0.05; Cu 0.00 -0.88 -2.50; Cu 2.54 1.74 1.59; Cu -2.57 1.74 1.59; Cu 0.00 3.33 -1.09; Cu 2.55 -0.85 -2.41; Cu -2.56 -0.85 -2.41; Cu -0.01 -2.49 2.76; Cu -0.01 0.86 3.99; Cu 1.26 3.79 1.05; Cu 1.24 -3.80 1.05; Cu -1.29 3.79 1.05; Cu -1.27 -3.80 1.05; Cu 2.53 3.31 -1.07; Cu -2.53 3.31 -1.07; Cu -0.01 2.52 -3.55; Cu 3.80 -0.44 2.09; Cu -3.82 -0.43 2.09; Cu 3.80 1.27 -1.77; Cu -3.81 1.27 -1.77; Cu 1.26 0.42 -4.19; Cu 1.26 -3.00 -2.95; Cu -1.27 -3.00 -2.95; Cu -1.28 0.42 -4.19; Cu 0.00 -4.27 -1.08; Cu 2.51 -2.50 2.74; Cu -2.54 -2.49 2.74; Cu 1.27 3.00 3.41; Cu -1.30 3.00 3.41; Cu 2.53 0.87 3.94; Cu -2.56 0.87 3.94; Cu 1.25 -1.25 4.54; Cu -1.28 -1.25 4.54; Cu 2.53 2.52 -3.55; Cu -2.54 2.52 -3.55; Cu -0.01 -1.72 -4.77; Cu 1.26 4.59 -2.92; Cu -1.27 4.59 -2.92; Cu 2.52 -1.71 -4.73; Cu -2.54 -1.71 -4.73; Cu 3.79 0.42 -4.16; Cu -1.24 5.48 -0.60; Cu 1.25 5.48 -0.59; Cu -3.81 0.42 -4.16; Cu -0.01 5.08 2.74; Cu 1.23 -4.60 3.38; Cu -1.27 -4.60 3.38; Cu 3.78 -1.25 4.50; Cu -3.81 -1.25 4.50; Cu -0.01 -5.86 1.54; Cu -0.02 -3.34 5.15; Cu -0.01 1.70 -5.94; Cu -0.01 -5.08 -3.54; Cu 1.25 2.13 5.74; Cu -1.29 2.13 5.74; Cu -0.02 0.01 6.33; Cu 2.51 -3.33 5.15; Cu -2.54 -3.33 5.15; Cu 1.26 3.78 -5.32; Cu -1.28 3.78 -5.32; Cu 1.25 -0.42 -6.53; Cu -1.28 -0.42 -6.53; Cu 2.52 1.69 -5.94; Cu 1.25 -3.82 -5.33; Cu -1.28 -3.82 -5.33; Cu -0.02 4.25 5.15; Cu -2.55 1.69 -5.94; Cu 2.51 0.01 6.30; Cu -2.55 0.01 6.30; Cu 0.00 6.74 -2.39; Cu 1.24 -2.08 6.92; Cu -1.29 -2.08 6.92; Cu -0.01 5.88 -4.72; Cu 3.78 -0.42 -6.51; Cu -0.02 -2.55 -7.10; Cu 0.00 7.54 -0.05; Cu -3.81 -0.42 -6.51; Cu -0.01 -6.73 3.91; Cu 2.51 -2.54 -7.09; Cu -2.54 -2.54 -7.09; Cu 1.24 -5.46 5.72; Cu -1.28 -5.46 5.72; Cu 5.04 0.01 6.28; Cu -0.02 3.41 7.50; Cu 1.24 1.27 8.08; Cu -1.29 1.27 8.07; Cu 1.25 2.96 -7.71; Cu -0.02 0.87 -8.31; Cu -1.29 2.96 -7.71; Cu -0.01 -5.90 -5.94; Cu -0.02 -4.19 7.50; Cu 2.51 3.41 7.50; Cu -2.55 3.40 7.50; Cu -0.02 5.04 -7.08; Cu 2.51 0.86 -8.31; Cu -2.55 0.86 -8.31; Cu -0.03 -0.82 8.70; Cu 1.24 5.51 6.91; Cu -1.29 5.51 6.91; Cu 3.77 1.27 8.06; Cu -3.82 1.27 8.06; Cu 1.24 -1.27 -8.84; Cu -1.29 -1.27 -8.84; Cu 2.50 -0.82 8.70; Cu 1.24 -4.63 -7.72; Cu -1.28 -4.63 -7.72; Cu -2.55 -0.82 8.70; Cu 3.77 -1.27 -8.83; Cu -3.81 -1.27 -8.83; Cu 1.24 -2.91 9.29; Cu -1.29 -2.91 9.29; Cu -0.03 -3.38 -9.48; Cu -0.03 2.54 9.82; Cu -0.03 4.20 -9.48; Cu 2.50 -3.38 -9.48; Cu -2.55 -3.38 -9.48; Cu 1.23 2.16 -10.12; Cu -1.29 2.16 -10.12; Cu 2.50 2.54 9.82; Cu -2.56 2.54 9.82; Cu 1.24 4.68 9.29; Cu -1.29 4.67 9.29; Cu 1.24 0.42 10.46; Cu -1.29 0.42 10.46; Cu -0.03 -0.02 -10.63; Cu -0.02 -6.72 -8.31; Cu 2.50 -0.02 -10.63; Cu -2.56 -0.02 -10.63; Cu -0.02 6.77 8.69; Cu -0.03 -5.05 9.82; Cu 3.77 0.42 10.46; Cu -3.82 0.42 10.46; Cu -0.03 -1.64 11.11; Cu 1.23 -2.06 -11.14; Cu -1.29 -2.06 -11.14; Cu 2.50 -1.64 11.11; Cu -2.56 -1.64 11.11; Cu 1.23 -5.43 -10.12; Cu -1.29 -5.43 -10.12; Cu 5.03 -0.02 -10.63; Cu -0.03 1.73 12.12; Cu 1.23 3.78 11.62; Cu -1.29 3.78 11.62; Cu 1.23 -3.81 11.62; Cu -1.29 -3.81 11.62; Cu 1.23 5.52 -11.14; Cu 2.50 1.73 12.12; Cu -1.29 5.52 -11.14; Cu -2.56 1.73 12.12; Cu -0.03 5.95 11.11; Cu -0.03 -5.86 12.12"}, "run_times": ["relaxations with the learned potential PET-MAD, which propose the guest's sites, 3 runs (108 to 160 atoms): 110 to 365 s each on 16 vCPUs (AMD EPYC).", "r²SCAN relaxation, 5 runs (108 to 160 atoms): 95 to 300 s each on 8 vCPUs (AMD EPYC).", "r²SCAN single point, with a search for lower electronic states, in the DFT code (108 atoms): 354 s on 16 vCPUs (AMD EPYC).", "r²SCAN single point, with a search for lower electronic states, in the DFT code, 11 runs (108 to 161 atoms): 32 to 89 s each on one H200.", "PBEsol stresses of the perfect crystal, for its lattice, in the DFT code (1 atoms): 4 s on 16 vCPUs (AMD EPYC).", "PBEsol single point, with a search for lower electronic states, in the DFT code, 2 runs (108 atoms): 319 to 409 s each on 8 vCPUs (AMD EPYC).", "RPBE stresses of the perfect crystal, for its lattice, in the DFT code (1 atoms): 5 s on 16 vCPUs (AMD EPYC).", "RPBE single point, with a search for lower electronic states, in the DFT code, 2 runs (108 atoms): 379 to 466 s each on 8 vCPUs (AMD EPYC).", "r²SCAN relaxation (160 atoms): 12 s on one H100.", "r²SCAN relaxation, 11 runs (160 to 161 atoms): 9 to 16 s each on one H200.", "PBEsol single point, with a search for lower electronic states, in the DFT code, 4 runs (160 atoms): 25 to 34 s each on one H200.", "RPBE single point, with a search for lower electronic states, in the DFT code, 5 runs (160 to 161 atoms): 26 to 38 s each on one H200.", "PBEsol single point, with a search for lower electronic states, in the DFT code (161 atoms): 41 s on one H100."]}